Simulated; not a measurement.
{"formula": "Cu6TiVSe8", "space_group": "P-4m2", "property": "plasma frequency and Fermi velocity", "method": {"name": "r²SCAN", "program": "The DFT code and BoltzTraP2 26.3.1", "known_error": "In our tests on 28 metals, its plasma frequencies missed the measured ones by 13% in the median and were mostly too high, most of all in the magnets Fe and FeSn, at 1.7 and 2.6 times the measured."}, "notes": ["BoltzTraP2 interpolated the bands from 165 irreducible k-points. The sums over the Fermi surface are at 300 K, without spin–orbit coupling. The plasma frequency is Drude's, unscreened. All electrons are taken to have one mean free path λ, which isn't calculated. Correlations that make electrons heavier are left out."], "structure": {"cell": {"a": 7.947, "c": 5.616}, "sites": [["Cu", "1a", 0, 0, 0], ["Cu", "1b", 0.5, 0.5, 0], ["Cu", "4i", 0.2489, 0.2489, 0.5], ["Ti", "1c", 0.5, 0.5, 0.5], ["V", "1d", 0, 0, 0.5], ["Se", "4j", 0.2399, 0, 0.2598], ["Se", "4k", 0.2522, 0.5, 0.2527]], "relaxed_in": "r²SCAN", "starting_structure": "a guess, made by putting other elements into another crystal's structure, and relaxing or resizing it with learned potentials"}, "values": {"plasma_frequency_eV": 1.64, "rms_fermi_velocity_1e5_m_per_s": 2.04, "resistivity_times_mean_free_path_1e-16_ohm_m2": 41.1}, "ground_state": {"method": "r²SCAN", "program": "dft", "energy_above_hull_meV_per_atom": 0, "magnetic_order": "none"}, "notes_on_the_results": {"notes": ["On their own k-mesh, these sums have 0.55 states per eV and atom at the Fermi level.", "The resistivity times λ is 41.5 × 10⁻¹⁶ Ω m² in the ab plane and 40.4 along c, with a harmonic mean of 41.1.", "The remaining notes are on the crystal's structure and ground state.", "The ground state's Fermi level lies about 0.3 eV below a gap of about 1.0 eV, with 1 hole between them for every 16 atoms."]}, "run_times": {"this_property": ["r²SCAN single point with band energies, 5 runs (16 atoms, 175 k-points): from 18 s (bands at 36 k-points) to 84 s (bands at 320 k-points) on 16 vCPUs, summing to 4.3 min.", "BoltzTraP2, band interpolation and Boltzmann transport, 3 runs (16 atoms, 6 bands): from 2 s (36 irreducible k-points) to 3 s (165 irreducible k-points) on 4 vCPUs (Intel Xeon), summing to 7 s.", "Together these used 69 vCPU-minutes."]}}